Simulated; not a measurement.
{"reaction": "Si(CH3)3(N(CH3)2) + HCOOH → Si(CH3)3(OCHO) + HN(CH3)2", "what": "Protolysis in the gas: the HCOO of HCOOH takes the place of N(CH3)2 on Si, and that leaves with its H.", "about": "One reaction of two uncharged molecules in the gas. The first is a precursor for atomic layer or chemical vapour deposition, a fragment of one or the product of its earlier exchanges, and the other a co-reactant, etchant, by-product or radical that it may meet. Such reactions run where doses overlap, and are only analogues of those on a surface. The reaction was listed by rule, so the same pair may react faster in another way, and its molecules may never have been made. Each is taken as a monomer, though some, such as BH3 and many of Al's, dimerise. Formulas show which atoms are joined, and no multiple bonds.", "method": {"program": "PySCF 2.15.1, in Gaussian basis sets with density fitting. Elements beyond Kr have scalar-relativistic core potentials, and lighter ones no relativity.", "search": "The learned potential OrbMol-v2 searched each molecule's shapes, conformers and spins. It sought the path from random guesses with the bonds half made, and by drawing the free molecules together, and followed each saddle down on both sides. Isomers of one complex are taken to interconvert freely.", "structures": "The lowest few forms of each molecule and the lowest path's saddles were relaxed in ωB97X-D3(BJ), in def2-TZVP with def2-SVP on C and H. So were that path's intermediates, and the reactants' complex and the deepest one where the potential binds them by over 34 kJ/mol, in one whole spin. That functional also gave the harmonic vibrations (by finite differences), the dipoles, the Mayer bond orders and the Hirshfeld charges, whose free atoms are spherical, spin-restricted Hartree–Fock ones.", "energies": "Single points on those structures in def2-TZVPD, with no counterpoise correction. ωB97M-V is the main method, and each molecule has the spin that is lowest in it. Open shells are unrestricted, and so is a singlet saddle, pair's complex or molecule with a partly filled d shell, where ωB97X-D3(BJ) finds that lower. Those states were tested for stability only in that functional, from which the others start. The d⁰ molecules of Cr, Ru and Os were tested too, unless a doubt says otherwise, but are taken as open shells only where all four functionals prefer that by 8 kJ/mol or more, since exact exchange favours it. Other singlet molecules are restricted and untested. r²SCAN has no exact exchange, and usually puts barriers too low. Spin–orbit coupling is left out, but for the levels of free O, OH and halogen atoms, which are from separate first-order PBE0 runs in our DFT code.", "CCSD(T)": "On restricted Hartree–Fock orbitals with a frozen core, in def2-TZVPP, plus MP2's change on going to def2-QZVPP. It isn't extrapolated to a complete basis. Transition metals' outer s and p shells, and the d shells of Ga to Br and In to I, are correlated in these valence bases with no counterpoise correction, which overbinds their saddles and complexes (by up to 26 kJ/mol, or 39%, in a few tests in MP2).", "thermal_terms": "Ideal gases at 1 bar, of rigid rotors with unscaled harmonic vibrations, each in one conformer. The entropy of modes under about 100 cm⁻¹ is damped by Grimme's formula. All the methods share these terms.", "rates": "Transition-state theory from the free reactants over each saddle, with Eckart's tunnelling. That is in series with their meeting, as hard spheres 5 Å across, and with the products' parting, by detailed balance with such a meeting (or for a single product, with its falling apart at kT/h). They're forward rates, in the limit of high pressure, with any complex in a steady state. An error of 10 kJ/mol changes one eightfold at 300 °C. The shared entropies' error can be tenfold too, and isn't in the spread."}, "known_errors": ["Against measurements on small molecules, ωB97M-V missed three of our five marks. Its reaction enthalpies are off by 7 kJ/mol on average (8%) in 27 cases with no transition metal, which passed, and by 20 (24%) in 14 with one, which missed. Its 16 rates of abstraction are off threefold on average, which passed. Its 12 other rates are off twentyfold, and their changes between like cases by 106%, which missed. The worst are its only two of transition metals: Ti(NMe2)4 with NH3 is ten million times too slow, for no known reason, and Fe(CO)4 with H2, which changes spin, 20,000 times too fast. Its 20 activation energies are off by 7 kJ/mol (42%), which missed. In that order CCSD(T), which lacks that Ti case, is off by 6%, 16%, elevenfold, eightfold and 21%. Four more cases have no calculated rate. Nearly all the rates are of silanes and germanes, and none is of Mo, W, Ru, Rh or Ir, nor of an exchange between centres, a silylation, an addition to an oxo or a transfer of O.", "In 47 random cases with a rate, most of them small, a separate search from other random starts gave one over ten times higher in 1 (2%), by 300,000 times, and over ten times lower in 2.", "DFT refines only the potential's lowest saddle for a stage, unless that fails. "], "molecules": {"Si(CH3)3(N(CH3)2)": {"spin": "singlet", "reacting_bonds": ["Si–N 1.74 Å, order 1.07"], "charges_e": ["Si +0.41"], "dipole_D": 0.31, "symmetry_number": 1}, "HCOOH": {"spin": "singlet", "reacting_bonds": ["H–O 0.97 Å, order 0.95"], "dipole_D": 1.52, "symmetry_number": 1}, "Si(CH3)3(OCHO)": {"spin": "singlet", "reacting_bonds": ["Si–O 1.72 Å, order 0.92; summed over that group's 2 donor atoms, 0.98"], "charges_e": ["Si +0.45"], "dipole_D": 2.05, "symmetry_number": 1}, "HN(CH3)2": {"spin": "singlet", "reacting_bonds": ["H–N 1.01 Å, order 0.98"], "dipole_D": 1.07, "symmetry_number": 1}}, "reaction_enthalpy_at_298_K_kJ_mol": {"ωB97M-V": -50.7, "PW6B95-D3(BJ)": -52.4, "PBE0-D3(BJ)": -47.4, "r²SCAN-D4": -52.4, "CCSD(T)": -49.6, "range": "5.0 kJ/mol, 10% of their mean size", "signs": "agree"}, "of_which_zero_point_kJ_mol": 1.9, "reaction_entropy_at_298_K_J_mol_K": 0.7, "ωB97M-V_reaction_free_energy_at_1_bar_kJ_mol": {"100 °C": -51.1, "200 °C": -51.3, "300 °C": -51.6, "400 °C": -51.8}, "paths": [{"whole_spin": "singlet", "tries": 152, "path": "The lowest found. A lower one may exist.", "stages": [{"saddle_between": "the reactants' complex and the products' complex, by descents on the potential, whose saddle is like this one", "imaginary_mode_cm-1": "101i", "enthalpy_over_the_free_reactants_at_298_K_kJ_mol": {"ωB97M-V": 5.8, "PW6B95-D3(BJ)": 7.4, "PBE0-D3(BJ)": 7.7, "r²SCAN-D4": 2.3, "range": "5.4 kJ/mol, of values near zero", "signs": "agree"}, "of_which_zero_point_kJ_mol": 13.0, "entropy_at_298_K_J_mol_K": -196.2, "parting": ["Si–N 2.08 Å, order 0.58", "H–O 1.77 Å, order 0.15"], "forming": ["Si–O 1.90 Å, order 0.65", "H–N 1.03 Å, order 0.89"], "charge_on_the_first_reactants_atoms_e": 0.17, "structure_Å": "C 0.00 0.00 0.00; H 0.56 0.73 0.59; H 0.62 -0.90 -0.15; H -0.90 -0.29 0.56; N -0.39 0.60 -1.29; C -1.04 -0.39 -2.16; H -1.44 0.10 -3.05; H -1.86 -0.89 -1.63; H -0.31 -1.16 -2.47; Si -1.32 2.44 -1.05; C -1.36 3.02 -2.83; H -0.81 3.97 -2.93; H -0.91 2.31 -3.54; H -2.40 3.19 -3.14; C -1.72 3.86 0.15; H -1.09 4.74 -0.03; H -1.55 3.54 1.19; H -2.78 4.16 0.07; C -2.94 1.47 -0.71; H -3.76 2.21 -0.64; H -3.23 0.75 -1.49; H -2.92 0.94 0.25; O 0.48 2.89 -0.63; C 1.57 2.78 -1.32; H 2.36 3.48 -0.99; O 1.78 1.99 -2.24; H 0.47 0.90 -1.77"}], "lowest_complexes_found": [{"what": "the reactants' complex", "enthalpy_over_the_free_reactants_at_298_K_kJ_mol": {"ωB97M-V": -48.2, "PW6B95-D3(BJ)": -44.2, "PBE0-D3(BJ)": -52.4, "r²SCAN-D4": -53.9, "range": "9.7 kJ/mol, 20% of their mean size", "signs": "agree"}, "entropy_at_298_K_J_mol_K": -166.3, "parting": ["Si–N 1.77 Å, order 0.94", "H–O 1.03 Å, order 0.85"], "forming": ["Si–O 3.55 Å, order 0.00", "H–N 1.66 Å, order 0.15"], "charge_on_the_first_reactants_atoms_e": 0.14}]}], "rates": {"°C": [100, 200, 300, 400], "log10_rate_constant_cm3_per_molecule_and_s": {"ωB97M-V": [-17.5, -17.1, -16.9, -16.7], "PW6B95-D3(BJ)": [-17.7, -17.3, -17.0, -16.8], "PBE0-D3(BJ)": [-17.8, -17.4, -17.1, -16.8], "r²SCAN-D4": [-17.0, -16.8, -16.6, -16.4], "range": [0.8, 0.6, 0.5, 0.4]}, "ωB97M-V_log10_chance_per_collision": [-8.1, -7.8, -7.6, -7.4], "ωB97M-V_limited_at_300_°C_by": "a saddle", "ωB97M-V_tunnelling_factor_at_the_highest_saddle": [1.0, 1.0, 1.0, 1.0]}, "doubts": ["Some of these results are doubtful; see the notes after them."], "notes_on_the_results": {"doubts": ["Its highest saddle lies below the free reactants in electronic energy, where transition-state theory overstates the rate. No barrier was sought on the way into the complex before it."]}, "run_times": ["search over shapes, conformers and spins, with the learned potential OrbMol-v2, 4 runs (5 to 22 atoms): 21 to 114 s each on 4 vCPUs (AMD EPYC).", "ωB97X-D3(BJ) relaxations and vibrations, and single points in four functionals, in PySCF, 2 runs (17 to 22 atoms): 462 to 660 s each on 8 vCPUs (AMD EPYC).", "ωB97X-D3(BJ) relaxations and vibrations, and single points in four functionals, in PySCF, 2 runs (5 to 10 atoms): 63 to 95 s each on 4 vCPUs (AMD EPYC).", "search for a reaction's path, with the learned potential OrbMol-v2, 2 runs (27 atoms): 756 to 1,682 s each on 16 vCPUs (AMD EPYC, Intel Xeon).", "ωB97X-D3(BJ) saddle search and vibrations, and single points in four functionals, in PySCF (27 atoms): 2,429 s on 8 vCPUs (AMD EPYC).", "ωB97X-D3(BJ) relaxation of a complex, its vibrations, and single points in four functionals, in PySCF (27 atoms): 2,683 s on 8 vCPUs (AMD EPYC).", "CCSD(T) in a triple-zeta basis, and MP2 in that and a quadruple-zeta one, in PySCF (22 atoms): 2,165 s on 32 vCPUs (AMD EPYC).", "CCSD(T) in a triple-zeta basis, and MP2 in that and a quadruple-zeta one, in PySCF, 2 runs (5 to 10 atoms): 26 to 91 s each on 4 vCPUs (AMD EPYC).", "CCSD(T) in a triple-zeta basis, and MP2 in that and a quadruple-zeta one, in PySCF (17 atoms): 1,996 s on 16 vCPUs (Intel Xeon)."]}